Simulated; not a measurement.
{"material": "I-42m Cu₂ZnGeS₄(110) on Fd-3m La₂Hf₂O₇(110)", "family": "junctions of semiconductors and insulators", "design": {"substrate": "La2Hf2O7", "film": "Cu2ZnGeS4", "fit": 1}, "method": "One abrupt interface between two stoichiometric slabs in vacuum, at 0 K, with the film strained to the substrate. Indices are on the axes of each space group's standard setting. Each crystal was relaxed beforehand in r²SCAN+rVV10 in VASP. The learned potential PET-MAD ranked its faces and endings, and with D3 chose the arrangement, and but for magnetic metals and some other magnets set the film's thinning and inner displacements and each slab's far face, which DFT holds as they are. r²SCAN+rVV10 in our DFT code (PAW, 480 eV, dipole correction) relaxed up to 6 Å on each side of the interface, and the same atoms of each slab alone, for up to three pairs of endings. The values are those of the pair with the highest work of separation less the cost of its two cuts, which is the potential's less what the bare slabs gain in DFT. Band edges are those of the unstrained bulk crystals in HSE06, plus any spin–orbit shift from r²SCAN in VASP, lined up by the atoms' potentials in each slab's middle, and followed to the interface along any field there.", "check_against_measurements": {"summary": "The valence offsets were compared with published measurements on 103 pairs, whatever face was measured, and the conduction offsets on 40, many of them derived from measured gaps. They were 0.91 and 0.93 eV off (root mean square). Half of the valence offsets were within 0.38 eV, but 19 missed by over 1 eV, and the worst by 3.9 eV. Sorted afterwards, those with a face that is said to be made neutral by a partly filled plane, or with a warning of a field, did no better than predicting no change, and those with a gap of over 6 eV were about 1.2 eV off. The work and the dipole are unchecked. About a fifth of the library was added after this comparison: most of its magnets, ordered alloys and semimetals, every crystal of over 24 atoms, and those with Pr, Nd or a noble gas.", "properties": {"valence offset": {"bar": "missed, with a mean error in a change of 0.92 eV, against a bar of 0.35 and 1.76 for predicting no change", "least_change_taken_as_resolved": "0.95 eV"}, "conduction offset": {"bar": "missed, with a mean error in a change of 0.70 eV, against a bar of 0.35 and 1.42 for predicting no change", "least_change_taken_as_resolved": "0.95 eV"}}}, "known_limit": "Our DFT code often warns that a k-mesh, which is shifted off Γ, lacks the crystal's symmetry. For 107 bulk crystals with that warning, the HSE06 gaps were within 0.1 eV of VASP's. Its effect on the slabs is untested.", "warnings": ["Nothing tests how far the two crystals would react in time, or whether this interface could be grown. Other faces, endings or oxygen contents can give very different values."], "caution": "Some of these results are doubtful; see the notes after them.", "substrate": {"formula": "La2Hf2O7", "space_group": "Fd-3m", "lattice_lengths_A": [10.736, 10.736, 10.736], "face": "(110)", "cells_in_the_ending": 1, "outer_planes_before_relaxing": "O₂, LaHf at 0.3 Å, O₂ at 0.7 Å, La₂Hf₂O₆ at 2.2 Å (the cut goes through a plane of O₄, and leaves it partly filled, with O₂)", "on_the_relaxed_bare_face": "each element's outermost atom lies at a depth of 0.0 Å for O, 0.2 Å for La and 0.3 Å for Hf", "hse06_gap_eV": 5.9, "r2scan_rvv10_gap_without_spin_orbit_coupling_eV": 4.76, "spin_orbit_coupling_included": true, "bare_ionisation_energy_eV": 6.66, "bare_electron_affinity_eV": 0.76}, "film": {"formula": "Cu2ZnGeS4", "space_group": "I-42m", "lattice_lengths_A": [5.262, 5.262, 10.58], "face": "(110)", "cells_in_the_ending": 1, "outer_planes_before_relaxing": "CuS, ZnGeS₂ at 1.9 Å (the cut goes through a plane of Cu₂S₂, and leaves it partly filled, with CuS)", "on_the_relaxed_bare_face": "each element's outermost atom lies at a depth of 0.0 Å for S, 0.8 Å for Cu, 1.9 Å for Ge and 2.4 Å for Zn", "note": "The lattice lengths are the unstrained crystal's, and the bare levels the strained film's.", "hse06_gap_eV": 1.66, "r2scan_rvv10_gap_without_spin_orbit_coupling_eV": 0.8, "spin_orbit_coupling_included": true, "bare_ionisation_energy_eV": 6.16, "bare_electron_affinity_eV": 4.5}, "fit": "2 cells of Cu₂ZnGeS₄(110) on 1 of La₂Hf₂O₇(110), with [1-10] along [1-10], in 81.5 Å² and 206 atoms; the film is strained by +2.0% and +1.5% in the plane and −1.2% along its normal", "values": {"valence_offset_eV": 1.57, "conduction_offset_eV": -2.67, "work_of_separation_J_per_m2": 0.51, "shortest_distance_across_A": 1.9, "interface_dipole_eV": 1.07, "alignment": "straddling (type I), with the lower conduction edge in Cu₂ZnGeS₄ and the higher valence edge in Cu₂ZnGeS₄"}, "standard_errors": {}, "definitions": {"valence_offset_eV": "The film's valence edge less the substrate's.", "conduction_offset_eV": "The film's conduction edge less the substrate's.", "work_of_separation_J_per_m2": "The energy to part the interface into two relaxed slabs, with the film still strained.", "shortest_distance_across_A": "The shortest distance between an atom of the substrate and one of the film.", "interface_dipole_eV": "How far joining raises the film's levels against the substrate's, from where a common vacuum level puts them."}, "search": ["the learned potential PET-MAD, with D3's dispersion, relaxed 32 placings, and has a work of separation of 0.55 J/m² for this one", "La₂Hf₂O₇ ends, before relaxing and in one cell of its face, in O₂, LaHf at 0.3 Å, O₂ at 0.7 Å, La₂Hf₂O₆ at 2.2 Å (the cut goes through a plane of O₄, and leaves it partly filled, with O₂)", "Cu₂ZnGeS₄ ends, before relaxing and in one cell of its face, in CuS, ZnGeS₂ at 1.9 Å (the cut goes through a plane of Cu₂S₂, and leaves it partly filled, with CuS)"], "other_endings": [], "bonding": "shortest distance across 1.90 Å (Cu–O, the film's atom first); contacts within 1.17 times their covalent radii and 0.7 Å of both atoms' shortest: Cu–O 2.5 per nm² at 1.90–1.93 Å, S–Hf 1.2 per nm² at 2.77 Å, S–La 2.5 per nm² at 3.40–3.46 Å", "structure": {"cell_A": [[7.592, 0.0, 0.0], [0.0, 10.736, 0.0], [0.0, 0.0, 56.0]], "symbols": "O O La Hf O O La La Hf Hf O O O O O O O O O O La La Hf Hf O O O O La La Hf Hf O O O O O O O O O O La La Hf Hf O O O O La La Hf Hf O O O O O O O O O O La La Hf Hf O O O O La La Hf Hf O O O O O O O O O O La La Hf Hf O O O O La La Hf Hf O O O O O O O O La Hf O O Cu S Zn Ge S S S Cu Cu S Zn Ge S S S Cu Cu S Zn Ge S S S Cu Cu S Zn Ge S S S Cu Cu S Zn Ge S S S Cu Cu S Zn Ge S S S Cu Cu S Zn Ge S S S Cu Cu S Zn Ge S S S Cu Cu S Zn Ge S S S Cu Cu S Zn Ge S S S Cu Cu S Zn Ge S S S Cu Cu S Zn Ge S S S Cu", "substrate_atoms": 110, "positions_from_the_learned_potential_A": [[5.9, 8.11, 6.61], [1.69, 8.11, 6.61], [3.79, 9.57, 6.82], [7.59, 9.23, 6.95], [1.48, 0.01, 7.17], [6.12, 0.01, 7.17], [1.92, 6.7, 8.58], [5.67, 6.7, 8.58], [1.8, 1.2, 8.77], [5.79, 1.2, 8.77], [3.79, 8.3, 8.63], [0.0, 5.51, 8.72], [0.0, 2.12, 8.7], [3.8, 0.72, 8.45], [0.0, 8.55, 8.76], [3.8, 5.18, 8.69], [1.58, 10.7, 10.27], [2.26, 2.7, 10.13], [5.34, 2.7, 10.13], [6.01, 10.7, 10.27], [7.59, 4.04, 10.43], [3.8, 9.26, 10.68], [7.59, 9.32, 10.66], [3.79, 4.1, 10.46], [6.01, 8.07, 10.94], [5.35, 5.36, 10.96], [2.24, 5.36, 10.96], [1.58, 8.07, 10.95], [5.69, 1.34, 12.48], [1.9, 1.34, 12.48], [5.69, 6.71, 12.48], [1.9, 6.71, 12.48], [7.59, 2.68, 12.48], [3.8, 10.74, 12.48], [3.8, 7.57, 12.48], [0.0, 5.85, 12.48], [3.8, 3.16, 12.48], [0.0, 10.26, 12.48], [5.35, 5.37, 14.04], [6.03, 8.05, 14.04], [1.56, 8.05, 14.04], [2.24, 5.37, 14.04], [3.8, 9.39, 14.38], [0.0, 4.03, 14.38], [3.8, 4.03, 14.38], [0.0, 9.39, 14.38], [2.24, 2.68, 14.72], [1.56, 10.74, 14.72], [6.03, 10.74, 14.72], [5.35, 2.68, 14.72], [1.9, 6.71, 16.28], [5.69, 6.71, 16.28], [1.9, 1.34, 16.28], [5.69, 1.34, 16.28], [3.8, 8.05, 16.28], [0.0, 5.37, 16.28], [0.0, 2.2, 16.28], [3.8, 0.48, 16.28], [0.0, 8.53, 16.28], [3.8, 4.89, 16.28], [1.56, 0.0, 17.83], [2.24, 2.68, 17.83], [5.35, 2.68, 17.83], [6.03, 0.0, 17.83], [0.0, 4.03, 18.17], [3.8, 9.39, 18.17], [0.0, 9.39, 18.17], [3.8, 4.03, 18.17], [6.03, 8.05, 18.51], [5.35, 5.37, 18.51], [2.24, 5.37, 18.51], [1.56, 8.05, 18.51], [5.69, 1.4, 20.05], [1.95, 1.43, 20.07], [5.71, 6.67, 20.07], [1.88, 6.67, 20.06], [7.59, 2.71, 20.1], [3.83, 10.73, 20.06], [3.79, 7.56, 20.06], [7.59, 5.86, 20.02], [3.83, 3.16, 20.08], [7.54, 10.24, 20.09], [5.36, 5.32, 21.56], [6.04, 8.09, 21.55], [1.56, 8.04, 21.63], [2.2, 5.34, 21.58], [3.83, 9.2, 21.86], [7.56, 4.06, 22.14], [3.79, 4.12, 22.1], [0.0, 9.32, 21.95], [2.26, 2.7, 22.3], [1.67, 10.73, 22.12], [6.01, 10.7, 22.41], [5.36, 2.73, 22.47], [1.86, 6.7, 23.88], [5.59, 6.67, 24.24], [1.86, 1.19, 23.67], [5.82, 1.28, 23.83], [3.75, 8.29, 23.95], [7.52, 5.49, 23.87], [0.07, 2.13, 23.88], [3.82, 0.92, 24.27], [7.5, 8.48, 23.85], [3.74, 5.19, 23.82], [1.5, 10.4, 24.88], [6.16, 0.22, 25.59], [3.79, 9.69, 25.78], [0.01, 9.19, 25.73], [5.77, 8.32, 25.92], [1.52, 7.84, 26.06], [3.59, 1.37, 48.63], [4.87, 10.62, 49.39], [4.94, 3.78, 46.97], [4.73, 9.56, 47.52], [6.83, 2.7, 47.57], [2.85, 2.86, 47.33], [4.84, 0.1, 45.62], [6.67, 1.5, 45.64], [2.96, 1.38, 45.54], [4.81, 5.52, 45.49], [4.82, 9.48, 43.72], [4.82, 4.12, 43.72], [2.99, 2.78, 43.72], [6.66, 2.78, 43.72], [4.83, 5.5, 41.93], [2.94, 1.41, 41.88], [6.73, 1.41, 41.88], [4.83, 0.13, 41.83], [4.82, 4.11, 40.04], [4.82, 9.49, 40.05], [6.78, 2.78, 40.04], [2.86, 2.78, 40.05], [4.83, 0.13, 38.26], [6.73, 1.41, 38.21], [2.94, 1.41, 38.21], [4.83, 5.5, 38.16], [4.82, 9.48, 36.37], [4.82, 4.12, 36.37], [2.99, 2.78, 36.37], [6.66, 2.78, 36.37], [4.83, 5.5, 34.58], [2.94, 1.41, 34.53], [6.73, 1.41, 34.53], [4.83, 0.13, 34.48], [4.84, 4.13, 32.67], [4.82, 9.48, 32.73], [6.8, 2.78, 32.65], [2.89, 2.78, 32.69], [4.86, 0.14, 30.94], [6.76, 1.52, 30.71], [2.92, 1.47, 30.8], [4.85, 5.43, 30.74], [0.99, 3.65, 29.39], [4.63, 4.16, 28.85], [2.96, 2.65, 28.85], [6.53, 2.72, 28.74], [4.45, 5.4, 27.06], [2.79, 6.81, 27.07], [7.38, 6.74, 48.63], [1.08, 5.26, 49.39], [1.15, 9.15, 46.97], [0.94, 4.19, 47.52], [3.03, 8.07, 47.57], [6.65, 8.23, 47.33], [1.05, 5.47, 45.62], [2.87, 6.87, 45.64], [6.75, 6.74, 45.54], [1.01, 0.16, 45.49], [1.03, 4.11, 43.72], [1.03, 9.49, 43.72], [6.78, 8.15, 43.72], [2.86, 8.15, 43.72], [1.04, 0.13, 41.93], [6.73, 6.78, 41.88], [2.94, 6.78, 41.88], [1.04, 5.5, 41.83], [1.03, 9.48, 40.04], [1.03, 4.12, 40.05], [2.99, 8.15, 40.04], [6.66, 8.15, 40.05], [1.04, 5.5, 38.26], [2.94, 6.78, 38.21], [6.73, 6.78, 38.21], [1.04, 0.13, 38.16], [1.03, 4.11, 36.37], [1.03, 9.49, 36.37], [6.78, 8.15, 36.37], [2.86, 8.15, 36.37], [1.04, 0.13, 34.58], [6.73, 6.78, 34.53], [2.94, 6.78, 34.53], [1.04, 5.5, 34.48], [1.01, 9.42, 32.78], [1.05, 4.12, 32.71], [2.99, 8.11, 32.67], [6.64, 8.1, 32.66], [1.02, 5.44, 30.86], [2.97, 6.72, 30.83], [6.68, 6.8, 30.74], [1.03, 0.16, 31.01], [5.07, 9.06, 29.56], [1.14, 9.54, 29.25], [7.01, 8.11, 28.89], [2.99, 8.18, 29.01], [1.2, 0.12, 27.55], [6.7, 1.22, 27.16]], "relaxed_positions_A": [[5.9, 8.11, 6.61], [1.69, 8.11, 6.61], [3.79, 9.57, 6.82], [7.59, 9.23, 6.95], [1.48, 0.01, 7.17], [6.12, 0.01, 7.17], [1.92, 6.7, 8.58], [5.67, 6.7, 8.58], [1.8, 1.2, 8.77], [5.79, 1.2, 8.77], [3.79, 8.3, 8.63], [0.0, 5.51, 8.72], [0.0, 2.12, 8.7], [3.8, 0.72, 8.45], [0.0, 8.55, 8.76], [3.8, 5.18, 8.69], [1.58, 10.7, 10.27], [2.26, 2.7, 10.13], [5.34, 2.7, 10.13], [6.01, 10.7, 10.27], [7.59, 4.04, 10.43], [3.8, 9.26, 10.68], [7.59, 9.32, 10.66], [3.79, 4.1, 10.46], [6.01, 8.07, 10.94], [5.35, 5.36, 10.96], [2.24, 5.36, 10.96], [1.58, 8.07, 10.95], [5.69, 1.34, 12.48], [1.9, 1.34, 12.48], [5.69, 6.71, 12.48], [1.9, 6.71, 12.48], [7.59, 2.68, 12.48], [3.8, 10.74, 12.48], [3.8, 7.57, 12.48], [0.0, 5.85, 12.48], [3.8, 3.16, 12.48], [0.0, 10.26, 12.48], [5.35, 5.37, 14.04], [6.03, 8.05, 14.04], [1.56, 8.05, 14.04], [2.24, 5.37, 14.04], [3.8, 9.39, 14.38], [0.0, 4.03, 14.38], [3.8, 4.03, 14.38], [0.0, 9.39, 14.38], [2.24, 2.68, 14.72], [1.56, 10.74, 14.72], [6.03, 10.74, 14.72], [5.35, 2.68, 14.72], [1.9, 6.71, 16.28], [5.69, 6.71, 16.28], [1.9, 1.34, 16.28], [5.69, 1.34, 16.28], [3.8, 8.05, 16.28], [0.0, 5.37, 16.28], [0.0, 2.2, 16.28], [3.8, 0.48, 16.28], [0.0, 8.53, 16.28], [3.8, 4.89, 16.28], [1.56, 0.0, 17.83], [2.24, 2.68, 17.83], [5.35, 2.68, 17.83], [6.03, 0.0, 17.83], [0.0, 4.03, 18.17], [3.8, 9.39, 18.17], [0.0, 9.39, 18.17], [3.8, 4.03, 18.17], [6.03, 8.05, 18.51], [5.35, 5.37, 18.51], [2.24, 5.37, 18.51], [1.56, 8.05, 18.51], [5.69, 1.4, 20.03], [1.95, 1.43, 20.06], [5.71, 6.67, 20.07], [1.88, 6.67, 20.06], [7.59, 2.72, 20.11], [3.83, 10.74, 20.07], [3.79, 7.56, 20.07], [7.59, 5.87, 20.03], [3.83, 3.18, 20.09], [7.54, 10.25, 20.09], [5.37, 5.34, 21.58], [6.04, 8.08, 21.57], [1.56, 8.04, 21.63], [2.21, 5.35, 21.6], [3.82, 9.22, 21.85], [7.57, 4.06, 22.14], [3.8, 4.12, 22.1], [0.0, 9.33, 21.93], [2.26, 2.7, 22.32], [1.66, 10.73, 22.15], [6.01, 10.7, 22.42], [5.36, 2.73, 22.48], [1.87, 6.71, 23.87], [5.62, 6.69, 24.14], [1.87, 1.21, 23.68], [5.82, 1.29, 23.83], [3.74, 8.31, 23.95], [7.54, 5.5, 23.87], [0.07, 2.13, 23.9], [3.83, 0.91, 24.26], [7.54, 8.49, 23.84], [3.76, 5.2, 23.83], [1.5, 10.44, 24.92], [6.18, 0.22, 25.61], [3.79, 9.68, 25.77], [0.01, 9.2, 25.7], [5.78, 8.31, 25.92], [1.53, 7.86, 26.07], [3.58, 1.34, 48.68], [4.86, 10.6, 49.44], [4.93, 3.76, 47.02], [4.73, 9.53, 47.57], [6.82, 2.68, 47.61], [2.84, 2.84, 47.38], [4.83, 0.08, 45.67], [6.66, 1.47, 45.69], [2.95, 1.35, 45.59], [4.8, 5.5, 45.54], [4.81, 9.46, 43.77], [4.81, 4.1, 43.77], [2.98, 2.76, 43.77], [6.65, 2.76, 43.77], [4.82, 5.48, 41.98], [2.93, 1.39, 41.93], [6.72, 1.39, 41.93], [4.82, 0.11, 41.88], [4.81, 4.09, 40.09], [4.81, 9.47, 40.09], [6.77, 2.76, 40.09], [2.85, 2.76, 40.09], [4.82, 0.11, 38.31], [6.72, 1.39, 38.26], [2.93, 1.39, 38.26], [4.82, 5.48, 38.21], [4.81, 9.46, 36.42], [4.81, 4.1, 36.42], [2.98, 2.76, 36.42], [6.65, 2.76, 36.42], [4.82, 5.48, 34.63], [2.93, 1.39, 34.58], [6.72, 1.39, 34.58], [4.82, 0.11, 34.53], [4.83, 4.1, 32.71], [4.81, 9.46, 32.77], [6.79, 2.75, 32.7], [2.87, 2.76, 32.74], [4.84, 0.12, 30.97], [6.73, 1.51, 30.75], [2.91, 1.43, 30.85], [4.83, 5.42, 30.78], [0.96, 3.61, 29.4], [4.61, 4.17, 28.86], [2.95, 2.62, 28.91], [6.51, 2.71, 28.77], [4.35, 5.34, 27.05], [2.74, 6.81, 27.11], [7.37, 6.71, 48.68], [1.07, 5.23, 49.44], [1.14, 9.13, 47.02], [0.93, 4.16, 47.57], [3.02, 8.04, 47.61], [6.64, 8.2, 47.38], [1.04, 5.44, 45.67], [2.86, 6.84, 45.69], [6.74, 6.72, 45.59], [1.0, 0.13, 45.54], [1.02, 4.09, 43.77], [1.02, 9.47, 43.77], [6.77, 8.12, 43.77], [2.85, 8.13, 43.77], [1.03, 0.11, 41.98], [6.72, 6.76, 41.93], [2.93, 6.76, 41.93], [1.03, 5.48, 41.88], [1.02, 9.46, 40.09], [1.02, 4.1, 40.09], [2.98, 8.12, 40.09], [6.65, 8.13, 40.09], [1.03, 5.48, 38.31], [2.93, 6.76, 38.26], [6.72, 6.76, 38.26], [1.03, 0.11, 38.21], [1.02, 4.09, 36.42], [1.02, 9.47, 36.42], [6.77, 8.12, 36.42], [2.85, 8.13, 36.42], [1.03, 0.11, 34.63], [6.72, 6.76, 34.58], [2.93, 6.76, 34.58], [1.03, 5.48, 34.53], [1.0, 9.4, 32.82], [1.03, 4.09, 32.75], [2.98, 8.09, 32.72], [6.63, 8.08, 32.71], [1.01, 5.41, 30.9], [2.94, 6.7, 30.86], [6.69, 6.76, 30.8], [1.0, 0.15, 31.05], [5.01, 9.03, 29.57], [1.1, 9.53, 29.28], [6.97, 8.08, 28.95], [2.94, 8.15, 29.06], [1.18, 0.12, 27.6], [6.71, 1.21, 27.17]], "largest_force_eV_per_A": 0.05}, "notes_on_the_results": {"warnings": ["La₂Hf₂O₇'s bare levels, and so the dipole, are those of its partly filled plane, and may be far from a real surface's. So may the line-up, where the crystals hardly bond.", "Cu₂ZnGeS₄'s bare levels, and so the dipole, are those of its partly filled plane, and may be far from a real surface's. So may the line-up, where the crystals hardly bond."]}, "run_times": ["structure search with the learned potential PET-MAD and D3 (206 atoms): 809 s on 16 vCPUs (Intel Xeon).", "r²SCAN+rVV10 potentials and edges of a bulk crystal in our DFT code, 2 runs (8 to 22 atoms): 7 to 9 s each on 16 vCPUs (AMD EPYC).", "HSE06 band edges of a bulk crystal in our DFT code (22 atoms): 20 s on 60 vCPUs (AMD EPYC).", "HSE06 band edges of a bulk crystal in our DFT code (8 atoms): 18 s on 16 vCPUs (AMD EPYC).", "r²SCAN+rVV10 relaxation of a slab in our DFT code, 3 runs (96 to 206 atoms): 55 to 923 s each on 16 vCPUs (AMD EPYC).", "r²SCAN+rVV10 single point of a slab in our DFT code, 3 runs (96 to 206 atoms): 64 to 430 s each on 16 vCPUs (AMD EPYC, Intel Xeon)."]}